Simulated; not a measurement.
{"film": "amorphous InGaZnO₄ of low density (5.24 g/cm³)", "defect": "one F in place of an O", "series": "F atoms in place of O in amorphous InGaZnO₄ of low density (5.24 g/cm³), from site to site", "method": "Plane-wave PAW DFT in our DFT code, at the one k-point (¼, ¼, ¼) and at the film's own fixed lattice. r²SCAN found the structures, with the middle of a smooth cutoff at 330 eV in the searches and then at 540 eV. HSE06, DD-PBE0 and HISS are single points at those structures, at 510 eV. DD-PBE0 has 1/ε∞ = 0.307 of exact exchange, by the film's calculated ε∞, and HISS is a double range-separated hybrid. An even number of electrons was relaxed without spin, and then tested for a lower magnetic state in r²SCAN, but not in the hybrids. \"HSE06, relaxed\" is no single point, but has each structure converged again in HSE06. At each charge DFT relaxed starting structures about the site. Where a first round of those gave a form of the wanted sort, with an even number of electrons, a learned potential proposed more. The lowest form of that sort was taken, which needn't be the lowest in the cell. Where hops were searched, it then settled, step by step, into any lower minimum that it reaches with its charge kept, either over less than 0.2 eV or, if that minimum is no hop away, by a way no higher than its lowest hop. The film wasn't annealed about it. At +1 it's the ion F⁻ at the chosen O's site, or within 2.5 Å of it. At −1, r²SCAN searched for a form that traps two further electrons on metals, of which one lies within 4.2 Å of that site or of the ion. Where there is none, or the level (+1/−1) lies over the conduction edge, it's a shallow donor as far as this search shows, and any such trap is at most metastable. Its starts had the ion at or beside its site, so that form and level are for an ion that has had no time to diffuse away. Parting into a neutral vacancy and a distant ion is often lower, and is estimated apart, where both were calculated. That adds the vacancy's formation energy to that of the added ion that is its cell's lowest in r²SCAN, with no interaction or barrier. Charge 0 wasn't searched, since all three traps of one electron that we tested gave it to the band in a larger cell. A hop moves the defect by over 1.5 Å, or changes which anions are bonded to each other. It keeps its charge all the way, and in r²SCAN has a barrier back of at least 0.15 eV. Ways on which the charge leaves for a band weren't aimed at, and don't count. A move of under 2.5 Å counts only if the ion both loses a metal and gains one. Changing places with an O was hardly searched. A hop may only cross the void that it's in, and leaving that can take several times as much, so the lowest doesn't show how mobile it is. Its hops were aimed at places between the film's atoms. Most leave its own site vacant, though an O may move in. Those by way of a second vacancy, which may be far lower, weren't searched. A hop's barrier is r²SCAN's highest saddle over the start, with no zero-point energy or correction for images. Where it has several, those within 0.1 eV of that one were tested too, and some lower ones, as where its prefactor is large. Its rate adds the waiting time over any of them that lengthens the wait by a quarter or more in some method. An untested one may still be the slowest. A rate is along that one way, and counts no time in any minimum but the start. A hop's end may fall further. A single hop may be undone, so these aren't the activation energies of diffusion. Climbing-image nudged elastic bands (NEBs) ran towards the likeliest neighbouring minima. A saddle was sought at each hump, and any that converged was relaxed down both sides, until saddles, or NEBs with no hump, joined the two ends, or a few rounds had run. The lowest hops found are given, with each sort of end in turn. Rates are from harmonic transition-state theory with quantum modes and no thermal expansion, times Skodje and Truhlar's tunnelling factor for a parabolic barrier. A prefactor is one saddle's rate divided by exp(−barrier/kT), so it includes the zero-point energy, which the barrier leaves out. Every method's rate has r²SCAN's prefactor, in which any other mode within 15 cm⁻¹ of zero counts as 15. The modes are the whole cell's, at the lower cutoff. Structures and charges are r²SCAN's. A way that was still unjoined after a few rounds of NEBs was dropped, unless those put it under every joined hop, in which case more were run. In, Ga and Zn count as bonded to O, F or N within 2.65, 2.35 and 2.5 Å, and to Cl within 0.35 more. Two anions are bonded within 2.1 Å, or 2.3 with Cl. A metal's count of O leaves out an added O₂. Its bond to O is broken or made if it passes that length by 0.15 Å on both sides.", "film's_making": "The film is modelled by 8 cubic, periodic and stoichiometric cells of 168 atoms, with no surface and no hydrogen of their own. A learned potential cooled each from a melt, at 10 K/ps from 1,900 to 700 K, in a swollen box that it then released, which left it less dense, with wider voids. r²SCAN relaxed the cells to zero pressure, though a cube keeps a shear stress of about 1 GPa, and aged them: it put a vacancy (neutral, and +2) or a proton at each O, or a hydride beside each metal atom, relaxed, undid that and relaxed again, and kept any form that was over 0.04 eV lower with no O–O or metal–metal bond. A wider search can still find lower ones. A sputtered or ALD film isn't made so, and its structure may differ.", "known_errors": "At 14 sites of seven such defects in two compositions, r²SCAN's search was repeated with about twice the starts and paths. Two, of F and Cl in an O's place, found lower starts and hadn't ended. Of the others' 14 lowest barriers, eight stayed within 0.05 eV, and six fell, by 3 to 23%, so a lower hop is often missed. Converged again in cells four times as large, in r²SCAN at the lower cutoff, 13 barriers moved by 0.06 eV (root mean square; 4% of their mean), and one of them by about 20%. Another, which moves 26 atoms, didn't converge there. At the same structures, 94 r²SCAN barriers, none of them O₂'s, differed in VASP by 0.05 eV (root mean square; 4% of their mean), and the oxide ion's by 9%. Against the RPA at the same structures, 131 barriers of F, Cl, N₂ and the oxide ion differed by 8% in r²SCAN, 4% in HSE06, 5% in DD-PBE0 and 14% in HISS (root mean squares, over their mean of 1.3 eV). These defects' prefactors weren't tested, and nor was the harmonic approximation.", "lab_check": "We know of no measured barrier or rate that is surely this defect's, so these values are unchecked.", "cell": {"atoms": "In24 Ga24 Zn24 O96", "side_Å": 13.19, "film's_density_g/cm³": 5.24}, "site": "cell 5, site 151 (Ga2Zn), an O that was chosen at random, apart from its cell's others", "charges": [{"charge": "+1", "start": {"it_is": "a fluoride ion", "its_anions": [{"atom": "F", "its_metals_(and_how_many_O_each_has)": "Ga at 1.91 Å (4 O), Ga at 1.99 Å (4 O)", "Bader_charge_e": -0.79}]}, "search": "18 relaxations at neighbouring places, 10 NEBs and 7 saddles, some of which may be the same", "hops": [{"hop": "F moves to another place", "its_move_Å": 1.91, "its_metals": {"kept": "Ga", "lost": "Ga", "gained": "In"}, "from_its_site_at_the_start_and_the_end_Å": [0.3, 2.2], "an_O_ends_within_1_Å_of_where_it_was": true, "saddles_on_the_way": 1, "film's_change": {"furthest_move": "O by 2.01 Å", "move_over_0.5_Å": "2 O, 1 F and 2 Zn", "bonds_broken": "1 In–O and 1 Zn–O", "bonds_made": "1 In–O, 1 Ga–O and 1 Zn–O"}, "saddle": {"its_unstable_mode_moves_most": "O", "its_anions": [{"atom": "F", "its_metals_(and_how_many_O_each_has)": "Ga at 1.98 Å (4 O), Ga at 2.01 Å (4 O), In at 2.48 Å (5 O)", "Bader_charge_e": -0.79}], "moving_O's_metals": "Ga at 1.91 Å (4 O), Zn at 1.91 Å (4 O), In at 2.33 Å (6 O)", "atoms_within_3.5_Å_of_the_moving_O_xyz": "O 0.00 0.00 0.00; Ga -1.74 -0.72 -0.30; Zn 1.49 -1.05 -0.59; In -0.84 2.11 0.55; F -1.42 -1.28 1.60; O -2.41 1.03 -0.33; Ga 0.12 -0.56 2.62; O -0.39 1.38 2.61; O 3.00 0.08 -0.52; O -1.68 -1.62 -2.00; O 1.02 2.89 0.61; In 2.39 2.05 -0.66; O 1.15 -2.62 -1.58; Zn -1.57 1.85 -2.44; O 1.99 0.09 2.82", "imaginary_wavenumber_cm⁻¹": 106}, "end": {"it_is": "a fluoride ion", "its_anions": [{"atom": "F", "its_metals_(and_how_many_O_each_has)": "Ga at 1.86 Å (4 O), In at 2.19 Å (5 O)", "Bader_charge_e": -0.8}]}, "end_over_the_start_eV": {"r²SCAN": 0.29, "HSE06": 0.36, "DD-PBE0": 0.37, "HISS": 0.42, "HSE06, relaxed": 0.32}, "barrier_eV": {"r²SCAN": 1.0, "HSE06": 1.13, "DD-PBE0": 1.19, "HISS": 1.33, "HSE06, relaxed": 1.12}, "barrier's_range_across_methods": {"eV": 0.33, "percent_of_their_mean": 29}, "zero-point_change_eV": -0.04, "rates": {"100 °C": {"prefactor_THz": 43.0, "log10_of_the_rate_per_second": {"r²SCAN": 0.2, "HSE06": -1.6, "DD-PBE0": -2.4, "HISS": -4.3, "HSE06, relaxed": -1.6}, "range_in_decades": 4.5}, "250 °C": {"prefactor_THz": 37.0, "log10_of_the_rate_per_second": {"r²SCAN": 4.0, "HSE06": 2.7, "DD-PBE0": 2.1, "HISS": 0.8, "HSE06, relaxed": 2.7}, "range_in_decades": 3.2}, "400 °C": {"prefactor_THz": 34.0, "log10_of_the_rate_per_second": {"r²SCAN": 6.1, "HSE06": 5.1, "DD-PBE0": 4.6, "HISS": 3.6, "HSE06, relaxed": 5.1}, "range_in_decades": 2.5}}}], "barriers_of_the_other_hops_that_were_found,_in_r²SCAN_at_the_lower_cutoff_eV": [2.23], "notes": ["r²SCAN's search also met a minimum 0.81 eV under the start, with the defect 3.2 Å away and 3 of the atoms moved by over 0.5 Å."]}], "note_on_the_runs": "A run of rough relaxations has up to four, with the time of all and the steps of the longest.", "run_times": ["rough r²SCAN relaxations of a search, in our DFT code, 5 runs (168 atoms): 443 to 1,044 s each on 4 vCPUs (AMD EPYC).", "rough r²SCAN bands, with their saddles and descents, in our DFT code, 10 runs (168 atoms): 724 to 8,926 s each on 4 vCPUs (AMD EPYC, Intel Xeon).", "r²SCAN saddle search and single point, in our DFT code (168 atoms): 226 s on 8 vCPUs (AMD EPYC).", "single points in HSE06, DD-PBE0, HISS, with the search for lower states, in our DFT code, 2 runs (168 atoms): 40 to 66 s each on one H100.", "HSE06 saddle search and single point, in our DFT code (168 atoms): 31 s on one H100.", "r²SCAN relaxation and single point, in our DFT code (168 atoms): 267 s on 8 vCPUs (AMD EPYC).", "HSE06 relaxation and single point, in our DFT code (168 atoms): 26 s on one H100.", "the whole cell's rough r²SCAN force constants, by finite differences, in our DFT code, 2 runs (168 atoms): 220 to 254 s each on one H100."]}